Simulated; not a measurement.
{"material": "Fm-3m TbTe(100) on C2/c LiTa₃O₈(010)", "family": "metals on semiconductors and insulators", "design": {"substrate": "LiTa3O8", "film": "TbTe", "fit": 1}, "method": "One abrupt interface between two stoichiometric slabs in vacuum, at 0 K, with the film strained to the substrate. Indices are on the axes of each space group's standard setting. Each crystal was relaxed beforehand in r²SCAN+rVV10 in VASP. The learned potential PET-MAD ranked its faces and endings, and with D3 chose the arrangement, and but for magnetic metals and some other magnets set the film's thinning and inner displacements and each slab's far face, which DFT holds as they are. r²SCAN+rVV10 in our DFT code (PAW, 480 eV, dipole correction) relaxed up to 6 Å on each side of the interface, and the same atoms of each slab alone, for up to three pairs of endings. The values are those of the pair with the highest work of separation less the cost of its two cuts, which is the potential's less what the bare slabs gain in DFT. Band edges are those of the unstrained bulk crystals in HSE06, plus any spin–orbit shift from r²SCAN in VASP, lined up by the atoms' potentials in each slab's middle, and followed to the interface along any field there.", "check_against_measurements": {"summary": "The barriers were compared with published measurements on 249 pairs, whatever face was measured and with a pair's two barriers related by its measured gap, and were 0.45 eV off for electrons and 0.53 for holes (root mean square), with the largest misses on wide gaps. Their differences between two substrates under one metal beat predicting none, though for electrons only narrowly without the gaps of over 5 eV, but those between two metals on one substrate didn't: they were 0.44 eV off against 0.38, though 70% of those measured at 0.2 eV or more had the right sign. The works were compared with those of 62 pairs, mostly from liquid drops on ceramics or glass and then raised by 28% (the median by which the solid metals' calculated surface energies exceed their liquids' measured surface tensions), and were 0.76 J/m² too high on average, most of all on nitrides, SiC and diamond, and their differences were worse than predicting none (1.04 against 0.54 J/m²). The dipole is unchecked. Where two metals' barriers were calculated to differ by 0.65 eV or more, the measured difference was typically a third of that, so a ranking of metals is the calculation's, and may not hold in real contacts. The 25 electron barriers that were calculated at 0.6 eV or less, with 1.5 eV or more for holes, were 0.5 eV too low on average. About a fifth of the library was added after this comparison: most of its magnets, ordered alloys and semimetals, every crystal of over 24 atoms, and those with Pr, Nd or a noble gas. Eleven electron barriers with those metals, seven of them Cr's, were then 0.77 eV off, or 0.43 without Cr on BN, which was 2.2 eV too low. Three more were stopped unfinished.", "properties": {"electron barrier": {"bar": "missed, with an error in a change of substrate of 0.63 eV, against a bar of 0.40 and 1.31 for predicting no change", "least_change_taken_as_resolved": "0.65 eV"}, "hole barrier": {"bar": "missed, with an error in a change of substrate of 0.80 eV, against a bar of 0.40 and 1.71 for predicting no change", "least_change_taken_as_resolved": "0.8 eV"}}, "failed": {"a barrier's change between two metals on one substrate": "an error of 0.44 eV, against a bar of 0.40 and 0.38 for predicting no change", "work of separation": "an error in a change of 1.04 J/m², against a bar of 0.45 and 0.54 for predicting no change"}}, "known_limit": "Against measurements of liquid metals on crystals with a gap, this method's works of separation did worse than predicting no change. They are those of ideal, clean faces, and can be many times the measured ones, above all on diamond, SiC and nitrides. Where our DFT code holds a lanthanide's 4f shell in the core, it uses pslibrary's PAW files with an added f projector. That projector was set by agreement with VASP, so a repeat in VASP isn't wholly independent.", "warnings": ["The 4f electrons of Tb are held in the core, as for a trivalent atom, by pslibrary's PAW files with an added f projector that was set by agreement with VASP.", "Nothing tests how far the two crystals would react in time, or whether this interface could be grown. Other faces, endings or oxygen contents can give very different values."], "caution": "Some of these results are doubtful; see the notes after them.", "substrate": {"formula": "LiTa3O8", "space_group": "C2/c", "lattice_lengths_A": [9.385, 11.5, 5.027], "face": "(010)", "cells_in_the_ending": 1, "outer_planes_before_relaxing": "O₄, LiTa at 0.4 Å, Ta₂O₂ at 1.4 Å, O₂ at 1.7 Å", "on_the_relaxed_bare_face": "each element's outermost atom lies at a depth of 0.0 Å for O, 0.4 Å for Li and 0.9 Å for Ta", "hse06_gap_eV": 4.91, "r2scan_rvv10_gap_without_spin_orbit_coupling_eV": 3.9, "spin_orbit_coupling_included": true, "bare_ionisation_energy_eV": 8.93, "bare_electron_affinity_eV": 4.03}, "film": {"formula": "TbTe", "space_group": "Fm-3m", "lattice_lengths_A": [6.145, 6.145, 6.145], "face": "(100)", "cells_in_the_ending": 1, "outer_planes_before_relaxing": "TbTe, TbTe at 3.1 Å", "on_the_relaxed_bare_face": "each element's outermost atom lies at a depth of 0.0 Å for Te and 0.7 Å for Tb", "note": "The lattice lengths are the unstrained crystal's, and the bare levels the strained film's.", "bare_work_function_eV": 3.32}, "fit": "5 cells of TbTe(100) on 2 of LiTa₃O₈(010), with [031] along [100], in 94.3 Å² and 232 atoms; the film is strained by +3.5% and −3.5% in the plane and +0.3% along its normal", "values": {"electron_barrier_eV": 0.29, "hole_barrier_eV": 4.62, "work_of_separation_J_per_m2": 1.31, "shortest_distance_across_A": 2.19, "interface_dipole_eV": -1.0}, "standard_errors": {"electron_barrier_eV": 0.2, "hole_barrier_eV": 0.2, "interface_dipole_eV": 0.2}, "definitions": {"electron_barrier_eV": "The substrate's conduction edge less the Fermi level.", "hole_barrier_eV": "The Fermi level less the substrate's valence edge.", "work_of_separation_J_per_m2": "The energy to part the interface into two relaxed slabs, with the film still strained.", "shortest_distance_across_A": "The shortest distance between an atom of the substrate and one of the film.", "interface_dipole_eV": "How far joining raises the film's levels against the substrate's, from where a common vacuum level puts them.", "standard_errors": "Rough allowances for tied endings, a field in a slab, charge in r²SCAN's bands or a semimetal's gap on the k-mesh. They aren't statistical, and leave out the method's own error."}, "search": ["the learned potential PET-MAD, with D3's dispersion, relaxed 32 placings, and has a work of separation of 1.36 J/m² for this one", "LiTa₃O₈ ends, before relaxing and in one cell of its face, in O₄, LiTa at 0.4 Å, Ta₂O₂ at 1.4 Å, O₂ at 1.7 Å", "TbTe ends, before relaxing and in one cell of its face, in TbTe, TbTe at 3.1 Å", "the potential has no spin, and was given Y in place of Tb"], "other_endings": [], "bonding": "shortest distance across 2.19 Å (Tb–O, the film's atom first); contacts within 1.17 times their covalent radii and 0.7 Å of both atoms' shortest: Tb–O 8.5 per nm² at 2.19–2.46 Å, Tb–Ta 1.1 per nm² at 3.02 Å", "structure": {"cell_A": [[-0.126, 9.384, 0.0], [-10.054, 0.0, 0.0], [0.0, 0.0, 48.0]], "symbols": "O O O O Ta Li Ta Ta O O O O O O O O Ta Ta Li Ta O O O O O O O O Ta Li Ta Ta O O O O O O O O Ta Ta Li Ta O O O O O O O O Ta Li Ta Ta O O O O O O O O Ta Ta Li Ta O O O O O O O O Ta Li Ta Ta O O O O O O O O Ta Ta Li Ta O O O O O O O O Ta Li Ta Ta O O O O O O O O Ta Ta Li Ta O O O O O O O O Ta Li Ta Ta O O O O O O O O Ta Ta Li Ta O O O O O O O O Ta Li Ta Ta O O O O O O O O Ta Ta Li Ta O O O O O O O O Ta Li Ta Ta O O O O O O O O Ta Ta Li Ta O O O O Tb Te Tb Te Tb Te Tb Te Tb Te Tb Te Tb Te Tb Te Tb Te Tb Te Tb Te Tb Te Tb Te Tb Te Tb Te Tb Te Tb Te Tb Te Tb Te Tb Te", "substrate_atoms": 192, "positions_from_the_learned_potential_A": [[-4.62, 5.91, 6.9], [-3.06, 3.48, 6.9], [-2.68, 8.29, 6.99], [-4.99, 1.09, 6.99], [-1.38, 9.38, 7.77], [-1.32, 4.69, 7.33], [-3.75, 6.87, 8.08], [-3.92, 2.51, 8.08], [-0.29, 8.11, 8.58], [-2.35, 1.28, 8.58], [-2.11, 6.03, 8.56], [-0.53, 3.36, 8.57], [-3.04, 3.36, 9.72], [-4.63, 6.02, 9.72], [-4.86, 1.16, 9.83], [-2.81, 8.23, 9.83], [-1.4, 2.51, 10.17], [-1.24, 6.87, 10.16], [-3.83, 4.69, 10.96], [-3.9, 9.38, 11.04], [-2.21, 1.16, 11.27], [-0.42, 8.22, 11.26], [-0.56, 3.63, 11.39], [-2.08, 5.76, 11.39], [-4.53, 1.09, 12.6], [-3.13, 8.29, 12.6], [-2.94, 3.6, 12.81], [-4.72, 5.79, 12.81], [-1.32, 4.69, 12.92], [-1.26, -0.0, 13.05], [-3.82, 2.25, 13.88], [-3.85, 7.13, 13.88], [-0.46, 3.44, 14.16], [-2.18, 5.94, 14.16], [-2.2, 1.35, 14.3], [-0.44, 8.03, 14.3], [-2.96, 8.03, 15.45], [-4.71, 1.35, 15.45], [-4.7, 5.94, 15.59], [-2.97, 3.44, 15.59], [-1.34, 7.13, 15.87], [-1.3, 2.25, 15.87], [-3.77, -0.0, 16.7], [-3.83, 4.69, 16.83], [-2.21, 5.79, 16.94], [-0.43, 3.6, 16.94], [-0.62, 8.29, 17.15], [-2.02, 1.09, 17.15], [-4.6, 5.79, 18.35], [-3.07, 3.6, 18.35], [-3.01, 8.29, 18.56], [-4.66, 1.1, 18.56], [-1.26, -0.0, 18.67], [-1.32, 4.69, 18.8], [-3.88, 6.95, 19.63], [-3.79, 2.44, 19.63], [-0.52, 8.14, 19.91], [-2.12, 1.25, 19.91], [-2.26, 6.04, 20.05], [-0.38, 3.34, 20.05], [-2.89, 3.34, 21.2], [-4.77, 6.04, 21.2], [-4.63, 1.25, 21.34], [-3.03, 8.14, 21.34], [-1.27, 2.44, 21.62], [-1.37, 6.95, 21.62], [-3.83, 4.69, 22.45], [-3.77, -0.0, 22.58], [-2.15, 1.1, 22.69], [-0.49, 8.29, 22.69], [-0.56, 3.6, 22.9], [-2.08, 5.79, 22.9], [-4.51, 1.1, 24.16], [-3.08, 8.3, 24.09], [-2.92, 3.58, 24.4], [-4.74, 5.79, 24.29], [-1.31, 4.66, 24.39], [-1.26, 0.04, 24.36], [-3.82, 2.24, 25.42], [-3.86, 7.13, 25.27], [-0.43, 3.48, 25.75], [-2.21, 5.97, 25.69], [-2.2, 1.36, 25.97], [-0.43, 8.14, 25.74], [-3.03, 8.1, 26.89], [-4.69, 1.32, 27.01], [-4.72, 6.02, 26.99], [-2.88, 3.45, 27.28], [-1.36, 7.29, 27.21], [-1.34, 2.21, 27.53], [-3.96, 9.33, 27.97], [-3.74, 4.94, 28.13], [-2.27, 6.08, 28.63], [-0.2, 3.48, 28.65], [-0.59, 8.18, 28.65], [-2.21, 1.3, 28.92], [-9.64, 5.91, 6.9], [-8.09, 3.48, 6.9], [-7.7, 8.29, 6.99], [-10.02, 1.09, 6.99], [-6.41, 9.38, 7.77], [-6.35, 4.69, 7.33], [-8.78, 6.87, 8.08], [-8.94, 2.51, 8.08], [-5.31, 8.11, 8.58], [-7.38, 1.28, 8.58], [-7.14, 6.03, 8.56], [-5.55, 3.36, 8.57], [-8.06, 3.36, 9.72], [-9.66, 6.02, 9.72], [-9.88, 1.16, 9.83], [-7.84, 8.23, 9.83], [-6.43, 2.51, 10.17], [-6.27, 6.87, 10.16], [-8.86, 4.69, 10.96], [-8.92, 9.38, 11.04], [-7.24, 1.16, 11.27], [-5.45, 8.22, 11.26], [-5.58, 3.63, 11.39], [-7.11, 5.76, 11.39], [-9.56, 1.09, 12.6], [-8.16, 8.29, 12.6], [-7.97, 3.6, 12.81], [-9.75, 5.79, 12.81], [-6.35, 4.69, 12.92], [-6.28, -0.0, 13.05], [-8.84, 2.25, 13.88], [-8.88, 7.13, 13.88], [-5.48, 3.44, 14.16], [-7.21, 5.94, 14.16], [-7.22, 1.35, 14.3], [-5.47, 8.03, 14.3], [-7.98, 8.03, 15.45], [-9.74, 1.35, 15.45], [-9.72, 5.94, 15.59], [-8.0, 3.44, 15.59], [-6.36, 7.13, 15.87], [-6.33, 2.25, 15.87], [-8.92, 9.38, 16.7], [-8.86, 4.69, 16.83], [-7.24, 5.79, 16.94], [-5.46, 3.6, 16.94], [-5.65, 8.29, 17.15], [-7.05, 1.09, 17.15], [-9.62, 5.79, 18.35], [-8.1, 3.6, 18.35], [-8.03, 8.29, 18.56], [-9.69, 1.1, 18.56], [-6.28, -0.0, 18.67], [-6.35, 4.69, 18.8], [-8.91, 6.95, 19.63], [-8.81, 2.44, 19.63], [-5.55, 8.14, 19.91], [-7.15, 1.25, 19.91], [-7.29, 6.04, 20.05], [-5.41, 3.34, 20.05], [-7.92, 3.34, 21.2], [-9.8, 6.04, 21.2], [-9.66, 1.25, 21.34], [-8.06, 8.14, 21.34], [-6.3, 2.44, 21.62], [-6.39, 6.95, 21.62], [-8.86, 4.69, 22.45], [-8.92, 9.38, 22.58], [-7.17, 1.1, 22.69], [-5.52, 8.29, 22.69], [-5.58, 3.6, 22.9], [-7.11, 5.79, 22.9], [-9.59, 1.09, 24.14], [-8.12, 8.29, 24.11], [-7.98, 3.57, 24.35], [-9.77, 5.8, 24.31], [-6.36, 4.65, 24.37], [-6.29, 0.06, 24.39], [-8.87, 2.22, 25.4], [-8.87, 7.13, 25.3], [-5.45, 3.43, 25.68], [-7.26, 5.95, 25.66], [-7.23, 1.32, 25.84], [-5.49, 8.09, 25.74], [-8.06, 8.06, 26.94], [-9.77, 1.35, 27.0], [-9.84, 6.01, 27.13], [-7.92, 3.38, 27.06], [-6.4, 7.24, 27.24], [-6.31, 2.19, 27.42], [-9.06, 9.36, 27.9], [-8.8, 4.7, 28.03], [-7.22, 5.79, 28.37], [-5.37, 3.61, 28.41], [-5.74, 8.24, 28.65], [-7.14, 1.13, 28.7], [-3.98, 8.14, 40.43], [-7.01, 9.08, 41.1], [-7.01, 9.08, 37.99], [-3.99, 8.14, 37.49], [-3.98, 8.12, 34.49], [-6.98, 9.07, 34.67], [-6.79, 9.16, 30.33], [-4.01, 8.0, 31.41], [-9.91, 0.64, 40.43], [-2.89, 1.57, 41.1], [-2.89, 1.57, 37.99], [-9.92, 0.63, 37.49], [-9.86, 0.61, 34.49], [-2.84, 1.54, 34.49], [-2.68, 1.42, 31.05], [-9.77, 0.59, 31.4], [-1.92, 4.39, 40.43], [-4.95, 5.33, 41.1], [-4.95, 5.32, 37.99], [-1.93, 4.39, 37.49], [-1.93, 4.38, 34.48], [-4.96, 5.32, 34.64], [-6.03, 4.9, 30.09], [-2.22, 4.39, 31.44], [-7.98, 6.27, 40.43], [-0.95, 7.2, 41.1], [-0.95, 7.2, 37.99], [-7.98, 6.27, 37.49], [-7.98, 6.27, 34.51], [-0.96, 7.2, 34.6], [-1.18, 7.15, 30.47], [-8.29, 6.55, 31.5], [-5.92, 2.51, 40.43], [-8.95, 3.45, 41.1], [-8.95, 3.45, 37.99], [-5.92, 2.51, 37.49], [-5.9, 2.5, 34.56], [-8.94, 3.46, 34.39], [-9.41, 3.64, 30.83], [-5.72, 2.32, 31.6]], "relaxed_positions_A": [[-4.62, 5.91, 6.9], [-3.06, 3.48, 6.9], [-2.68, 8.29, 6.99], [-4.99, 1.09, 6.99], [-1.38, 9.38, 7.77], [-1.32, 4.69, 7.33], [-3.75, 6.87, 8.08], [-3.92, 2.51, 8.08], [-0.29, 8.11, 8.58], [-2.35, 1.28, 8.58], [-2.11, 6.03, 8.56], [-0.53, 3.36, 8.57], [-3.04, 3.36, 9.72], [-4.63, 6.02, 9.72], [-4.86, 1.16, 9.83], [-2.81, 8.23, 9.83], [-1.4, 2.51, 10.17], [-1.24, 6.87, 10.16], [-3.83, 4.69, 10.96], [-3.9, 9.38, 11.04], [-2.21, 1.16, 11.27], [-0.42, 8.22, 11.26], [-0.56, 3.63, 11.39], [-2.08, 5.76, 11.39], [-4.53, 1.09, 12.6], [-3.13, 8.29, 12.6], [-2.94, 3.6, 12.81], [-4.72, 5.79, 12.81], [-1.32, 4.69, 12.92], [-1.26, 0.0, 13.05], [-3.82, 2.25, 13.88], [-3.85, 7.13, 13.88], [-0.46, 3.44, 14.16], [-2.18, 5.94, 14.16], [-2.2, 1.35, 14.3], [-0.44, 8.03, 14.3], [-2.96, 8.03, 15.45], [-4.71, 1.35, 15.45], [-4.7, 5.94, 15.59], [-2.97, 3.44, 15.59], [-1.34, 7.13, 15.87], [-1.3, 2.25, 15.87], [-3.77, 0.0, 16.7], [-3.83, 4.69, 16.83], [-2.21, 5.79, 16.94], [-0.43, 3.6, 16.94], [-0.62, 8.29, 17.15], [-2.02, 1.09, 17.15], [-4.6, 5.79, 18.35], [-3.07, 3.6, 18.35], [-3.01, 8.29, 18.56], [-4.66, 1.1, 18.56], [-1.26, 0.0, 18.67], [-1.32, 4.69, 18.8], [-3.88, 6.95, 19.63], [-3.79, 2.44, 19.63], [-0.52, 8.14, 19.91], [-2.12, 1.25, 19.91], [-2.26, 6.04, 20.05], [-0.38, 3.34, 20.05], [-2.89, 3.34, 21.2], [-4.77, 6.04, 21.2], [-4.63, 1.25, 21.34], [-3.03, 8.14, 21.34], [-1.27, 2.44, 21.62], [-1.37, 6.95, 21.62], [-3.83, 4.69, 22.45], [-3.77, 0.0, 22.58], [-2.15, 1.1, 22.69], [-0.49, 8.29, 22.69], [-0.56, 3.6, 22.9], [-2.08, 5.79, 22.9], [-4.49, 1.09, 24.15], [-3.08, 8.3, 24.07], [-2.93, 3.56, 24.4], [-4.74, 5.8, 24.27], [-1.33, 4.63, 24.44], [-1.26, 0.08, 24.48], [-3.83, 2.2, 25.48], [-3.86, 7.14, 25.27], [-0.4, 3.48, 25.73], [-2.23, 5.95, 25.67], [-2.2, 1.33, 25.94], [-0.45, 8.12, 25.72], [-3.02, 8.1, 26.88], [-4.74, 1.35, 27.02], [-4.75, 6.03, 26.98], [-2.84, 3.39, 27.23], [-1.34, 7.3, 27.24], [-1.33, 2.19, 27.56], [-3.95, 9.36, 27.96], [-3.72, 4.93, 28.06], [-2.24, 6.07, 28.59], [-0.16, 3.37, 28.62], [-0.58, 8.21, 28.65], [-2.23, 1.24, 28.9], [-9.64, 5.91, 6.9], [-8.09, 3.48, 6.9], [-7.7, 8.29, 6.99], [-10.02, 1.09, 6.99], [-6.41, 9.38, 7.77], [-6.35, 4.69, 7.33], [-8.78, 6.87, 8.08], [-8.94, 2.51, 8.08], [-5.31, 8.11, 8.58], [-7.38, 1.28, 8.58], [-7.14, 6.03, 8.56], [-5.55, 3.36, 8.57], [-8.06, 3.36, 9.72], [-9.66, 6.02, 9.72], [-9.88, 1.16, 9.83], [-7.84, 8.23, 9.83], [-6.43, 2.51, 10.17], [-6.27, 6.87, 10.16], [-8.86, 4.69, 10.96], [-8.92, 9.38, 11.04], [-7.24, 1.16, 11.27], [-5.45, 8.22, 11.26], [-5.58, 3.63, 11.39], [-7.11, 5.76, 11.39], [-9.56, 1.09, 12.6], [-8.16, 8.29, 12.6], [-7.97, 3.6, 12.81], [-9.75, 5.79, 12.81], [-6.35, 4.69, 12.92], [-6.28, 0.0, 13.05], [-8.84, 2.25, 13.88], [-8.88, 7.13, 13.88], [-5.48, 3.44, 14.16], [-7.21, 5.94, 14.16], [-7.22, 1.35, 14.3], [-5.47, 8.03, 14.3], [-7.98, 8.03, 15.45], [-9.74, 1.35, 15.45], [-9.72, 5.94, 15.59], [-8.0, 3.44, 15.59], [-6.36, 7.13, 15.87], [-6.33, 2.25, 15.87], [-8.92, 9.38, 16.7], [-8.86, 4.69, 16.83], [-7.24, 5.79, 16.94], [-5.46, 3.6, 16.94], [-5.65, 8.29, 17.15], [-7.05, 1.09, 17.15], [-9.62, 5.79, 18.35], [-8.1, 3.6, 18.35], [-8.03, 8.29, 18.56], [-9.69, 1.1, 18.56], [-6.28, 0.0, 18.67], [-6.35, 4.69, 18.8], [-8.91, 6.95, 19.63], [-8.81, 2.44, 19.63], [-5.55, 8.14, 19.91], [-7.15, 1.25, 19.91], [-7.29, 6.04, 20.05], [-5.41, 3.34, 20.05], [-7.92, 3.34, 21.2], [-9.8, 6.04, 21.2], [-9.66, 1.25, 21.34], [-8.06, 8.14, 21.34], [-6.3, 2.44, 21.62], [-6.39, 6.95, 21.62], [-8.86, 4.69, 22.45], [-8.92, 9.38, 22.58], [-7.17, 1.1, 22.69], [-5.52, 8.29, 22.69], [-5.58, 3.6, 22.9], [-7.11, 5.79, 22.9], [-9.55, 1.09, 24.11], [-8.14, 8.29, 24.09], [-7.96, 3.56, 24.33], [-9.77, 5.79, 24.29], [-6.36, 4.64, 24.42], [-6.29, 0.07, 24.51], [-8.84, 2.2, 25.42], [-8.9, 7.11, 25.3], [-5.44, 3.48, 25.68], [-7.26, 5.95, 25.64], [-7.21, 1.33, 25.88], [-5.48, 8.09, 25.73], [-8.06, 8.05, 26.93], [-9.78, 1.3, 26.94], [-9.84, 6.02, 27.07], [-7.94, 3.37, 27.06], [-6.39, 7.26, 27.26], [-6.38, 2.25, 27.54], [-9.01, 9.39, 27.93], [-8.83, 4.72, 28.08], [-7.21, 5.81, 28.36], [-5.25, 3.63, 28.41], [-5.76, 8.26, 28.66], [-7.18, 1.07, 28.73], [-3.96, 8.09, 40.4], [-6.99, 9.03, 41.07], [-6.99, 9.02, 37.96], [-3.96, 8.09, 37.46], [-3.97, 8.06, 34.44], [-6.96, 9.02, 34.63], [-6.79, 9.12, 30.41], [-3.99, 7.89, 31.35], [-9.89, 0.58, 40.4], [-2.86, 1.52, 41.07], [-2.86, 1.52, 37.96], [-9.89, 0.58, 37.46], [-9.82, 0.55, 34.46], [-2.83, 1.49, 34.47], [-2.66, 1.34, 31.05], [-9.75, 0.57, 31.39], [-1.9, 4.34, 40.4], [-4.92, 5.27, 41.07], [-4.92, 5.27, 37.96], [-1.9, 4.34, 37.46], [-1.94, 4.34, 34.43], [-4.94, 5.26, 34.59], [-5.98, 4.96, 30.09], [-2.18, 4.31, 31.38], [-7.95, 6.21, 40.4], [-0.93, 7.15, 41.07], [-0.93, 7.15, 37.96], [-7.96, 6.21, 37.46], [-7.94, 6.22, 34.49], [-0.94, 7.15, 34.55], [-1.03, 7.04, 30.45], [-8.21, 6.53, 31.52], [-5.89, 2.46, 40.4], [-8.92, 3.4, 41.07], [-8.92, 3.39, 37.96], [-5.9, 2.46, 37.46], [-5.92, 2.46, 34.51], [-8.95, 3.4, 34.38], [-9.27, 3.64, 30.87], [-5.72, 2.33, 31.53]], "largest_force_eV_per_A": 0.144}, "notes_on_the_results": {"warnings": ["The Fermi level has reached r²SCAN's own conduction band, whose carriers hold it back, so the barriers are less sure. The edges are read just behind the relaxed atoms.", "The joined cell has rearranged, moving an atom of Tb in TbTe by 1.7 Å, and another search could end elsewhere."]}, "run_times": ["structure search with the learned potential PET-MAD and D3 (232 atoms): 516 s on 16 vCPUs (AMD EPYC).", "r²SCAN+rVV10 potentials and edges of a bulk crystal in our DFT code (24 atoms): 10 s on 16 vCPUs (AMD EPYC).", "HSE06 band edges of a bulk crystal in our DFT code (24 atoms): 12 s on 60 vCPUs (AMD EPYC).", "r²SCAN+rVV10 relaxation of a slab in our DFT code, 3 runs (40 to 232 atoms): 55 to 2,209 s each on 16 vCPUs (Intel Xeon).", "r²SCAN+rVV10 single point of a slab in our DFT code (232 atoms): 328 s on 60 vCPUs (AMD EPYC).", "r²SCAN+rVV10 single point of a slab in our DFT code, 2 runs (40 to 192 atoms): 22 to 244 s each on 16 vCPUs (Intel Xeon)."]}